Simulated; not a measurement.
{"formula": "Fe5NiSi2", "space_group": "P-4m2", "property": "orbital make-up of the electronic states", "method": {"name": "r²SCAN, with Löwdin's projections of the states", "program": "our DFT code", "known_error": "In our tests on 61 crystals, our DFT code and VASP agreed within 0.05 eV on a centre and 1 point on a share nine times in ten, but another choice of orbitals often changes a share by 10 to 60% of itself, and typically moves a centre by 0.1 eV, or by 0.3 for an early metal's d and 0.7 for a metal's p."}, "notes": ["Our DFT code projects the states on free atoms' orbitals, made orthogonal by Löwdin's method, and our own script averages over energy, so counts and shares are approximate.", "A shell's centre is the mean energy of the middle 80% of its filled states, over all its element's atoms, and its marks are the means around their 10% and 90% points. Its count includes its share of the bonds, so a formally empty shell has one too.", "Energies are from the Fermi level, and states are counted down to −12 eV, or −17 for Si 3p. A shell may have gaps between its marks, so its centre is a mean and needn't be a level. Weight in a distant band can pull a mark far out, and the centre too.", "Densities of states are of both spins, and are converged to about 5%, except beside narrow peaks and in dips. Those at the Fermi level are averaged over about 0.1 eV, so beside a steep edge they take in its tail.", "The rest of the states lies in shells that aren't named, such as most elements' outer s, or in no orbital, as between the atoms. Most metals' empty p shells aren't projected on, so their neighbours' counts and shares take in part of that weight.", "The remaining notes are on the crystal's structure and ground state.", "r²SCAN can give a metal moments that are too large, or that the real one lacks, and can choose the wrong order."], "structure": {"cell": {"a": 3.98, "c": 5.596}, "sites": [["Fe", "1a", 0, 0, 0], ["Fe", "1b", 0.5, 0.5, 0], ["Fe", "1c", 0.5, 0.5, 0.5], ["Fe", "2g", 0, 0.5, 0.244], ["Ni", "1d", 0, 0, 0.5], ["Si", "2g", 0, 0.5, 0.7456]], "relaxed_in": "r²SCAN", "starting_structure": "a guess, made by putting other elements into another crystal's structure, and relaxing or resizing it with learned potentials"}, "values": {"filled_shells": {"Fe 3d": {"electrons_per_atom": 6.9, "centre_eV": -2.62, "lower_mark_eV": -5.0, "upper_mark_eV": -0.8}, "Ni 3d": {"electrons_per_atom": 8.9, "centre_eV": -2.79, "lower_mark_eV": -4.7, "upper_mark_eV": -1.2}, "Si 3p": {"electrons_per_atom": 3.3, "centre_eV": -4.83, "lower_mark_eV": -7.0, "upper_mark_eV": -1.8}}, "states_at_the_fermi_level_per_eV_per_atom": 0.59, "mean_states_per_eV_per_atom_in_ranges_from_the_fermi_level": {"−1.5 to 0 eV": 0.86, "−0.3 to 0 eV": 0.55, "0 to 0.3 eV": 0.53, "0 to 1.5 eV": 0.51}, "shares_at_the_fermi_level_percent": {"Fe 3d": 73, "Ni 3d": 9, "Si 3p": 9, "the rest": 9}, "states_at_the_fermi_level_per_eV_per_atom_of_its_element": {"Fe 3d": 0.7, "Ni 3d": 0.41, "Si 3p": 0.2}}, "ground_state": {"method": "r²SCAN", "program": "our DFT code", "energy_above_hull_meV_per_atom": 0, "magnetic_order": "ferromagnetic"}, "notes_on_the_results": {"notes": ["Within 1.5 eV of the Fermi level the density of states, per eV and atom and averaged over about 0.1 eV, is highest (1.54) at the lower end of that range. Within 1.5 eV of the Fermi level it is lowest (0.26) at +0.40 eV."]}, "run_times": {"this_property": ["Our DFT code, r²SCAN single point with density of states (8 atoms, 567 k-points, 3,468-point k-mesh for the density of states, spin-polarised): 50 s on 16 vCPUs (AMD EPYC)."]}}